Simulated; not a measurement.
{"formula": "Fr2PtSb", "space_group": "Amm2", "property": "magnetic ground state among collinear orders", "method": {"name": "r²SCAN+rVV10", "program": "dft", "known_error": "On metals with no moment on V to Ni or in an f shell in our tests, it told rightly whether a magnet has a net moment or is an antiferromagnet in 4 of 7, gave moments to 7 of 18 that have no magnetic order, and made weak magnets' moments several times too large."}, "notes": ["The moments are spins alone, and a site's is that within a sphere whose radius is about 0.4 of its atom's shortest bond.", "A label such as Sb1 counts that element's sites, in the structure's order.", "The values with spin–orbit coupling rest on a further run, with no atom moved and the spins started along c. All the others leave it out.", "Nearly all the compounds of Fr from which the hull is built are copies of like elements' compounds, so a missing competing phase is likelier than usual.", "r²SCAN+rVV10 can give a metal moments that are too large, or that the real one lacks, and can choose the wrong order."], "caution": "Some of these results are doubtful; see the notes after them.", "values": {"magnetic_order": "antiferromagnetic", "kind_of_order_is_decided_in_this_method": true, "net_moment_μB_per_formula_unit": 0.0, "site_moments_μB": {"Pt": [0.22, -0.22], "Sb1": [0.1, -0.1], "Sb2": [0.09, -0.09]}, "with_spin_orbit": {"sizes_of_spin_moments_μB": {"Pt": 0.2}}, "without_it_on_the_same_k_points": {"sizes_of_spin_moments_μB": {"Pt": 0.22}}, "list_of_orders": [{"order": "the ground state's order (spins opposed in none of the Pt–Pt pairs at 4.26 Å and 2/3 at 7.13 Å)", "energy_meV_per_magnetic_atom": -6.6}, {"order": "parallel spins", "energy_meV_per_magnetic_atom": 0}, {"order": "spins opposed in none of the Pt–Pt pairs at 4.26 Å and 1/3 at 7.13 Å", "energy_meV_per_magnetic_atom": 0.3}, {"order": "spins opposed in all of the Pt–Pt pairs at 4.26 Å and 1/3 at 7.13 Å", "energy_meV_per_magnetic_atom": 27}]}, "structure": {"cell": {"a": 7.132, "b": 11.935, "c": 7.774}, "sites": [["Fr", "4d", 0, 0.1632, 0], ["Fr", "4e", 0.5, 0.1724, 0.3918], ["Pt", "4c", 0.2989, 0, 0.7016], ["Sb", "2a", 0, 0, 0.5193], ["Sb", "2b", 0.5, 0, 0.9759]], "relaxed_in": "r²SCAN+rVV10", "starting_structure": "a guess, made by putting other elements into another crystal's structure, with its cell estimated from like compounds, by learned potentials and a fit to DFT's volumes"}, "ground_state": {"method": "r²SCAN+rVV10", "program": "dft", "energy_above_hull_meV_per_atom": 24}, "notes_on_the_results": {"notes": ["By their coarse meshes of k-points, the list's energies can be several meV off.", "Spins are parallel out to 4.26 Å, and opposed in 2/3 of the Pt–Pt pairs at 7.13 Å and in all at 7.68 Å. The spins form alternating (010) layers, 6.0 Å apart.", "This is the lowest state found from 13 collinear starts. The list's distances and energies, per Pt, are from rougher runs with fewer k-points, on the structure relaxed from parallel spins. With the full k-points, and relaxed only where that promised a gain, this state lies 6.6 meV per Pt below parallel spins. Relaxing this order promised next to no gain, so its structure is the one to which the parallel start relaxed. The list leaves out the state without moments, which lies at +47.", "Spin–orbit coupling takes the ground state's density of states at the Fermi level from 0.27 to 0.37 per eV per atom."]}}